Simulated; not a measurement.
{"step": "NH* → H* + N*", "face": "Al₃Ta(110)", "method": "r²SCAN+rVV10 single points in two plane-wave PAW programs, our DFT code and VASP 6.6.1 (at 600 eV, mostly on its GW or hard potentials, with real-space projectors and from a rough start in RPBE), on a saddle and the minima on its two sides, as rev-vdW-DF2 made them from a learned potential's path. They share the slab of 84 atoms, the k-mesh and the smearing. Both values are without spin, so that they can be compared. rev-vdW-DF2 found no moment at the saddle, though r²SCAN may have a lower, magnetic state. The minima needn't be the lowest states of the reactants and products, and a star marks what is adsorbed. This tests the programs, and says nothing of the functional's own error.", "bonded": {"before": "N to 2 Al and 1 Ta", "top": "N to 2 Al and 1 Ta; H to 1 Ta", "after": "N to 2 Al and 1 Ta; H to 2 Al"}, "top_above_the_minimum_before_it_eV": {"our DFT code": 1.823, "VASP": 1.823, "difference": "0.000 eV, 0.0% of their mean size"}, "top_above_the_minimum_after_it_eV": {"our DFT code": 0.904, "VASP": 0.906, "difference": "0.002 eV, 0.2% of their mean size"}, "run_times": ["r²SCAN+rVV10 single point on a slab in our DFT code, with a search for lower electronic states, 3 runs (86 atoms): 121 to 306 s each on 16 vCPUs (AMD EPYC, Intel Xeon)."]}